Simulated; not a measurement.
{"series": "Adsorption of the dimethylaminosilanes on fluorinated wurtzite ZnO(10-10), with 11.9 F per nm²", "what_changes": "the number of amino groups", "about": "These values are gathered from the members' own records, and the series may have further members that aren't given here. A pair of members is compared in the methods that have both. The methods disagree on it if two put it in opposite orders, each by more than any stated margin, and it's otherwise too close to tell if one is within that margin. Signs are counted likewise. A percentage is null where the mean size is within the margin. Agreement between methods doesn't show that they're right.", "quantities": [{"quantity": "adsorption energy, in eV", "methods_and_checks": ["Plane-wave PAW DFT, with one adsorbate in a periodic slab's cell. A learned potential proposed the poses, r²SCAN+rVV10 relaxed the best, and the other functionals took its lowest structure, which they relaxed again on metals and left as it was elsewhere, so another form may be lower in them. Each value is for the lowest structure found in which the adsorbate stays whole, counted from the clean slab and the free adsorbate, and is negative for binding. A member that reacted in every start, or in effect in its lowest structure, is missing. Reactions weren't searched for and no barrier was calculated, so a member with no remark on a lower product may be only metastable too. Members can also differ in their cell, as each one's coverage shows, and unlike surfaces in their slab's thickness and in how fully they're ended."], "members": [{"member": "SiH4", "note": "0.7 per nm²; H partly bonded to the surface's Zn at 2.08 Å; counted from a metastable form of the clean slab; its class is unchecked against measurements", "r²SCAN+rVV10": -0.37, "rev-vdW-DF2": -0.24, "RPBE-D3": -0.26, "HSE06-D3": -0.34, "ωB97M-V": -0.33}, {"member": "SiH3(NMe2)", "note": "0.7 per nm²; N bonded to the surface's Zn at 2.04 Å, with 1 Zn–O bond of the slab opened; counted from a metastable form of the clean slab; the search also met a lower product of a reaction, at -1.55 eV in r²SCAN+rVV10; its class is unchecked against measurements", "r²SCAN+rVV10": -1.34, "rev-vdW-DF2": -1.25, "RPBE-D3": -1.25, "HSE06-D3": -1.32, "ωB97M-V": -1.36}, {"member": "SiH(NMe2)3", "note": "0.7 per nm²; N bonded to the surface's Zn at 2.01 Å, with 1 Zn–O bond of the slab opened; counted from a metastable form of the clean slab; its class is unchecked against measurements", "r²SCAN+rVV10": -1.6, "rev-vdW-DF2": -1.42, "RPBE-D3": -1.5, "HSE06-D3": -1.54, "ωB97M-V": -1.61}], "agreement": {"margin": 0.05, "all methods": {"on_each_member's_sign": {"agree": 3, "disagree": 0}, "on_each_pair's_order": {"agree": 3, "disagree": 0}}, "rev-vdW-DF2 against r²SCAN+rVV10": {"on_each_member's_sign": {"agree": 3, "disagree": 0}, "on_each_pair's_order": {"agree": 3, "disagree": 0}, "mean_difference": 0.133, "mean_absolute_difference_as_percent_of_the_mean_size": 12.1, "mean_absolute_difference_in_changes_between_members_as_percent_of_their_mean_size": 7.3}, "RPBE-D3 against r²SCAN+rVV10": {"on_each_member's_sign": {"agree": 3, "disagree": 0}, "on_each_pair's_order": {"agree": 3, "disagree": 0}, "mean_difference": 0.1, "mean_absolute_difference_as_percent_of_the_mean_size": 9.1, "mean_absolute_difference_in_changes_between_members_as_percent_of_their_mean_size": 1.6}, "HSE06-D3 against r²SCAN+rVV10": {"on_each_member's_sign": {"agree": 3, "disagree": 0}, "on_each_pair's_order": {"agree": 3, "disagree": 0}, "mean_difference": 0.0367, "mean_absolute_difference_as_percent_of_the_mean_size": 3.3, "mean_absolute_difference_in_changes_between_members_as_percent_of_their_mean_size": 3.3}, "ωB97M-V against r²SCAN+rVV10": {"on_each_member's_sign": {"agree": 3, "disagree": 0}, "on_each_pair's_order": {"agree": 3, "disagree": 0}, "mean_difference": 0.00333, "mean_absolute_difference_as_percent_of_the_mean_size": 2.1, "mean_absolute_difference_in_changes_between_members_as_percent_of_their_mean_size": 4.9}}}]}